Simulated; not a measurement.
{"formula": "FrAl(SO4)2", "space_group": "P-3", "property": "orbital make-up of the electronic states", "method": {"name": "r²SCAN, with Löwdin's projections of the states", "program": "our DFT code", "known_error": "In our tests on 61 crystals, our DFT code and VASP agreed within 0.05 eV on a centre and 1 point on a share nine times in ten, but another choice of orbitals often changes a share by 10 to 60% of itself, and typically moves a centre by 0.1 eV, or by 0.3 for an early metal's d and 0.7 for a metal's p."}, "notes": ["Our DFT code projects the states on free atoms' orbitals, made orthogonal by Löwdin's method, and our own script averages over energy, so counts and shares are approximate.", "A shell's centre is the mean energy of the middle 80% of its filled states, over all its element's atoms, and its marks are the means around their 10% and 90% points. Its count includes its share of the bonds, so a formally empty shell has one too.", "What a shell has below the lowest energy that is counted, as in the 2s bands of N, O and F, is left out, so its count can be short.", "Energies are from the valence-band top, and states are counted down to −12 eV. A shell may have gaps between its marks, so its centre is a mean and needn't be a level. Weight in a distant band can pull a mark far out, and the centre too.", "The shares of the highest filled and the lowest empty state are means over any states that are degenerate with them. Those within 0.3 eV can differ, since a flatter band nearby can outweigh that state.", "The values leave out spin–orbit coupling.", "The remaining notes are on the crystal's structure and ground state.", "Nearly all the compounds of Fr from which the hull is built are copies of like elements' compounds, so a missing competing phase is likelier than usual.", "The gap in r²SCAN is typically 20 to 30% too narrow, by our tests."], "caution": "Some of these results are doubtful; see the notes after them.", "structure": {"cell": {"a": 4.796, "c": 9.085}, "sites": [["Fr", "1a", 0, 0, 0], ["Al", "1b", 0, 0, 0.5], ["S", "2d", "1/3", "2/3", 0.3241], ["O", "2d", "1/3", "2/3", 0.1642], ["O", "6g", 0.0764, 0.35, 0.3784]], "relaxed_in": "r²SCAN", "starting_structure": "a guess, made by putting other elements into another crystal's structure, with its cell estimated from like compounds, by learned potentials and a fit to DFT's volumes"}, "values": {"filled_shells": {"Al 3p": {"electrons_per_atom": 0.8, "centre_eV": -6.91, "lower_mark_eV": -9.6, "upper_mark_eV": -2.8}, "S 3p": {"electrons_per_atom": 1.2, "centre_eV": -6.27, "lower_mark_eV": -7.9, "upper_mark_eV": -3.1}, "O 2p": {"electrons_per_atom": 4.9, "centre_eV": -2.89, "lower_mark_eV": -7.5, "upper_mark_eV": -0.3}}, "shares_within_0.3_eV_of_the_valence_band_top_percent": {"O 2p": 98, "the rest": 2}, "shares_within_0.3_eV_of_the_conduction_band_bottom_percent": {"O 2p": 3, "Al 3p": 1, "the rest": 96}, "shares_of_the_highest_filled_state_percent": {"O 2p": 98, "the rest": 2}, "shares_of_the_lowest_empty_state_percent": {"O 2p": 2, "the rest": 98}}, "ground_state": {"method": "r²SCAN", "program": "our DFT code", "energy_above_hull_meV_per_atom": 0, "magnetic_order": "none"}, "repeats": [{"of": "the analysis of the shells", "report": ["Our own script projected VASP's r²SCAN states of our DFT code's structure on free atoms' orbitals, made orthogonal by Löwdin's method, so counts and shares are approximate.", "Filled states per atom, of the shells that this analysis covers, with their centre, and in brackets their mean energies around the 10% and the 90% mark: Al 3p, 0.8 electrons at −6.92 eV (−9.65 to −2.82); S 3p, 1.2 electrons at −6.26 eV (−7.89 to −3.01); O 2p, 5.0 electrons at −2.91 eV (−7.54 to −0.33).", "Energies are from the valence-band top, and states are counted down to −12 eV. A shell may have gaps between its marks, and a little weight in a distant band can pull either one far out."]}, {"of": "the analysis of the band edges", "report": ["Our own script projected VASP's r²SCAN states of our DFT code's structure on free atoms' orbitals, made orthogonal by Löwdin's method, so counts and shares are approximate.", "States within 0.3 eV of the valence-band top: 98% O 2p. The highest filled state itself is 98% O 2p.", "States within 0.3 eV of the conduction-band bottom: 3% O 2p and 96% in other orbitals. The lowest empty state itself is 2% O 2p and 98% in other orbitals.", "The analysis covers only Al 3p, S 3p and O 2p, so any other shell, such as the s of Fr, counts among the other orbitals, however large its part."]}], "notes_on_the_results": {"notes": ["The rest of the states lies in shells that aren't named, such as most elements' outer s, or in no orbital, as between the atoms. At the conduction-band bottom it is so large that the named shells are a poor description. Most metals' empty p shells aren't projected on, so their neighbours' counts and shares take in part of that weight."]}, "run_times": {"this_property": ["Our DFT code, r²SCAN single point with density of states (12 atoms, 108 k-points, 1,176-point k-mesh for the density of states): 26 s on 16 vCPUs (Intel Xeon)."]}}